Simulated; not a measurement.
{"subject": "Segregation of Cl to the Σ13 (31-40)[0001] symmetric tilt boundary of Ru (hcp)", "series": ["Guests at the Σ13 (31-40)[0001] symmetric tilt boundary of Ru (hcp), in which the guest changes", "Cl at the grain boundaries of Ru (hcp), in which the boundary changes", "Cl at the Σ13 (31-40)[0001] symmetric tilt boundary of hcp metals, in which the host changes"], "method": "Plane-wave PAW r²SCAN, at a cutoff of 450 eV, with no spin–orbit coupling, zero-point energy or entropy. The periodic cell has 144 sites and one guest for every 0.83 nm² of the boundary, 8.5 Å from its images. Its size is fixed, and its second boundary, whose atoms are held, is 12.0 Å away. The learned potential PET-MAD proposed forms at the boundary from 67 starts. r²SCAN relaxed 6 of those forms, mostly the likeliest to be lowest. The perfect crystal, in a cell of 96 sites, was searched likewise. The starts had the guest both on sites and in holes, and an atom that it replaces goes to the perfect crystal. A guest beside a vacancy wasn't tried, and a large one may lie lower there. Relaxations ran to 0.015 eV/Å, looser than the program's default, on 5 k-points with a Gaussian smearing of 0.25 eV. Each energy is a single point on 30 k-points, at a smearing of 0.15 eV, with a search for lower electronic states, extrapolated to no smearing. In those the program solves a few k-points and interpolates to the rest, which isn't its default, and the search's trials take a coarser mesh. The other cells' meshes are about as dense. The other methods are such single points on r²SCAN's lowest structures, scaled to their own volume of Ru: PBEsol (390 eV, lengths × 0.9954) and RPBE (390 eV, lengths × 1.0116). Neighbours are an element's atoms up to 1.25 times as far as its nearest. A segregation energy is a form's energy less that of the guest's lowest form in the perfect crystal, so a negative one means that the boundary binds it. Whether the guest would dissolve or precipitate isn't tested.", "known_errors": "In our tests on 14 cases in metals, twice the area moved the lowest segregation energy by 0.04 eV on average (6% of the mean size, and at most 0.20 eV), and the change in the work of separation by 0.05 eV on average (5% of the mean size, and at most 0.39 eV). Harder searches on other potentials found a form over 0.05 eV lower, in the bulk or at the boundary, in none of 40 random cases, and on the faces in 1 of 40.", "lab_check": "This sort missed its lab check, of segregation energies in metals. Differences between guests' enthalpies in one metal were off by 0.43 eV, or 139% of their measured size. The median of three of our higher-energy boundaries stood for a polycrystal. Ours is the lowest site's energy at 0 K, while a measurement is made hot, and averages over many sites.", "clean_boundary": {"method": "r²SCAN", "crystal": "hcp", "sigma": 13, "disorientation_deg": 27.8, "work_of_separation_J_m2": 5.06, "roomiest_hole_radius_A": 1.99, "roomiest_hole_radius_in_the_bulk_A": 1.89, "repeat_in_coincidence_cells": 1, "found_by": "A search of 13,219 trials on interatomic potentials, ranked by the learned PET-MAD, varied the grains' slide, the boundary's number of atoms and its repeat, at the crystal's composition. r²SCAN relaxed the lowest candidates, and this is the lowest of those that ended soundly, or the simplest that ties with it."}, "in_the_perfect_crystal": [{"form": "in place of Ru", "r²SCAN": {"site_without_the_guest": {"neighbours": "12 Ru at a mean 2.67 Å", "Voronoi_volume_A3": 13.5}, "guest_off_that_site_A": 0.53, "guest_to_neighbours_A": {"Ru": [2.31, 2.31, 2.31, 2.82, 2.82, 2.82, 2.82, 2.83, 2.83]}, "guest_Voronoi_volume_A3": 14.2, "largest_move_of_the_host_A": 0.08, "guest_Bader_charge_e": -0.48, "guest_Hirshfeld_moment_muB": 0.0}, "PBEsol": {"guest_Hirshfeld_moment_muB": 0.0}, "RPBE": {"guest_Hirshfeld_moment_muB": 0.0}}], "at_the_boundary": [{"form": "in place of Ru, 0.6 Å from the plane", "such_places_per_nm2": 4.81, "r²SCAN": {"site_without_the_guest": {"neighbours": "11 Ru at a mean 2.75 Å", "Voronoi_volume_A3": 14.9}, "guest_off_that_site_A": 0.93, "guest_to_neighbours_A": {"Ru": [2.3, 2.31, 2.33, 2.41]}, "guest_Voronoi_volume_A3": 16.0, "largest_move_of_the_host_A": 0.22, "guest_Bader_charge_e": -0.5, "guest_Hirshfeld_moment_muB": 0.0, "segregation_energy_eV": -2.02}, "PBEsol": {"guest_Hirshfeld_moment_muB": 0.0}, "RPBE": {"guest_Hirshfeld_moment_muB": 0.0}}, {"form": "in place of Ru, 0.6 Å from the plane", "such_places_per_nm2": 4.81, "r²SCAN": {"site_without_the_guest": {"neighbours": "9 Ru at a mean 2.60 Å", "Voronoi_volume_A3": 13.9}, "guest_to_neighbours_A": {"Ru": [2.32, 2.37, 2.42, 2.46, 2.64, 2.78, 2.82]}, "guest_Voronoi_volume_A3": 14.3, "largest_move_of_the_host_A": 0.13, "guest_Bader_charge_e": -0.55, "guest_Hirshfeld_moment_muB": 0.0, "segregation_energy_eV": -1.89}}, {"form": "in place of Ru, 0.7 Å from the plane (the roomiest site)", "such_places_per_nm2": 4.81, "r²SCAN": {"site_without_the_guest": {"neighbours": "13 Ru at a mean 2.85 Å", "Voronoi_volume_A3": 15.9}, "guest_off_that_site_A": 0.68, "guest_to_neighbours_A": {"Ru": [2.37, 2.4, 2.44, 2.56, 2.88]}, "guest_Voronoi_volume_A3": 16.5, "largest_move_of_the_host_A": 0.13, "guest_Bader_charge_e": -0.49, "guest_Hirshfeld_moment_muB": 0.0, "segregation_energy_eV": -1.68}}, {"form": "in place of Ru, 1.7 Å from the plane (the tightest site)", "such_places_per_nm2": 4.81, "r²SCAN": {"site_without_the_guest": {"neighbours": "11 Ru at a mean 2.64 Å", "Voronoi_volume_A3": 13.3}, "guest_off_that_site_A": 0.85, "guest_to_neighbours_A": {"Ru": [2.27, 2.32, 2.34, 2.36, 2.66, 2.76]}, "guest_Voronoi_volume_A3": 14.5, "largest_move_of_the_host_A": 0.85, "guest_Bader_charge_e": -0.54, "guest_Hirshfeld_moment_muB": 0.0, "segregation_energy_eV": -1.68}}, {"form": "in place of Ru, 1.8 Å from the plane", "such_places_per_nm2": 4.81, "r²SCAN": {"site_without_the_guest": {"neighbours": "12 Ru at a mean 2.73 Å", "Voronoi_volume_A3": 14.2}, "guest_off_that_site_A": 1.04, "guest_to_neighbours_A": {"Ru": [2.34, 2.37, 2.41, 2.47, 2.89]}, "guest_Voronoi_volume_A3": 16.3, "largest_move_of_the_host_A": 0.9, "guest_Bader_charge_e": -0.51, "guest_Hirshfeld_moment_muB": 0.0, "segregation_energy_eV": -1.49}}, {"form": "interstitial, 0.6 Å from the plane", "such_places_per_nm2": 9.63, "r²SCAN": {"nearest_site_of_the_clean_cell_A": 1.78, "guest_to_neighbours_A": {"Ru": [2.15, 2.2, 2.21, 2.26, 2.38, 2.67]}, "guest_Voronoi_volume_A3": 11.7, "largest_move_of_the_host_A": 0.38, "guest_Bader_charge_e": -0.58, "guest_Hirshfeld_moment_muB": 0.0, "segregation_energy_eV": -1.04}}], "lowest_form": {"segregation_energy_eV": {"r²SCAN": -2.02, "PBEsol": -1.86, "RPBE": -1.82}, "agreement": "The methods agree on the sign. In r²SCAN, PBEsol and RPBE the boundary binds the guest. They span 0.20 eV, or 10% of the largest."}, "cohesion": {"method": "The cell is parted at the weakest cut that was found for the clean boundary (others may be as weak) by 13 Å of vacuum, with a dipole correction, and relaxed. The change in the work of separation is the guest's energy on the faces less that in its lowest form at the boundary (Rice and Wang's measure), so a positive one strengthens it and a negative one embrittles it. This is ideal brittle parting, with no plasticity, and it matters only as far as the guest gathers there. r²SCAN relaxed 4 of the potential's forms on the faces.", "lab_check": "This sort passed its lab check, of the sign of a guest's effect on cohesion in metals. Most of those measurements are loose, and the size of the change is unchecked.", "doubts": ["Some of these results are doubtful; see the notes after them."], "with_the_guest_in_its_lowest_form_on_or_just_under_either_face": {"form": "1.6 Å beyond the outermost plane of a face, with one Ru site left empty 3.4 Å away", "r²SCAN": {"site_without_the_guest": {"neighbours": "5 Ru at a mean 2.56 Å"}, "guest_off_that_site_A": 3.35, "guest_to_neighbours_A": {"Ru": [2.41, 2.42]}, "largest_move_of_the_host_A": 0.1, "guest_Bader_charge_e": -0.53, "guest_Hirshfeld_moment_muB": 0.08, "change_in_work_function_eV": 0.39, "segregation_energy_eV": -6.7}, "PBEsol": {"guest_Hirshfeld_moment_muB": 0.0}, "RPBE": {"guest_Hirshfeld_moment_muB": 0.03}, "change_in_work_of_separation_eV_per_guest": {"r²SCAN": -4.67, "PBEsol": -4.5, "RPBE": -4.54}, "at_this_coverage": {"r²SCAN": {"J_m2": -0.9, "percent_of_the_clean_work": -17.8}}, "agreement": "The methods agree on the sign. In r²SCAN, PBEsol and RPBE it lowers the work of separation of the boundary. They span 0.17 eV, or 4% of the largest."}, "with_the_guest_left_where_that_cut_finds_it": {"form": "1.2 Å beyond the outermost plane of a face, with one Ru site left empty 1.9 Å away", "r²SCAN": {"site_without_the_guest": {"neighbours": "8 Ru at a mean 2.63 Å"}, "guest_off_that_site_A": 1.9, "guest_to_neighbours_A": {"Ru": [2.46, 2.48]}, "largest_move_of_the_host_A": 0.35, "guest_Bader_charge_e": -0.58, "guest_Hirshfeld_moment_muB": 0.06, "change_in_work_function_eV": 0.19, "segregation_energy_eV": -5.48}, "PBEsol": {"guest_Hirshfeld_moment_muB": 0.0}, "RPBE": {"guest_Hirshfeld_moment_muB": 0.01}, "change_in_work_of_separation_eV_per_guest": {"r²SCAN": -3.45, "PBEsol": -3.13, "RPBE": -3.37}, "at_this_coverage": {"r²SCAN": {"J_m2": -0.67, "percent_of_the_clean_work": -13.1}}, "agreement": "The methods agree on the sign. In r²SCAN, PBEsol and RPBE it lowers the work of this parting, which isn't the easiest. They span 0.32 eV, or 9% of the largest."}, "notes_on_the_results": {"doubts": ["In r²SCAN and RPBE, on the faces, the cell without the guest is magnetic, which may be an artefact."]}}, "structure": {"about": "The lowest form at the boundary, relaxed in r²SCAN, in Å, from the guest outwards. The boundary is normal to z.", "cell": [[8.525, 0.0, 0.0], [4.262, 9.75, 0.0], [0.0, 0.0, 23.99]], "atoms": "Cl 0.00 0.00 0.00; Ru -0.95 -2.10 0.00; Ru 1.43 -0.34 1.79; Ru 1.33 -0.02 -1.92; Ru 1.42 1.95 -0.03; Ru -0.84 -1.51 -2.49; Ru -0.81 0.78 2.93; Ru -0.82 -1.83 2.43; Ru -0.79 2.86 1.16; Ru 1.31 -2.65 -1.37; Ru -0.82 1.13 -3.02; Ru -0.82 3.03 -1.22; Ru -2.97 -0.38 1.61; Ru -2.94 1.85 -0.05; Ru -2.95 -0.02 -1.83; Ru 3.47 0.38 -0.20; Ru 1.32 -2.99 1.27; Ru 1.33 2.29 2.59; Ru 1.32 2.63 -2.63; Ru -2.99 -2.64 -1.39; Ru -2.98 -3.01 1.29; Ru 3.45 -1.47 -2.44; Ru -2.90 2.28 2.58; Ru -0.82 -4.14 -1.63; Ru 1.31 -1.87 -3.92; Ru 3.48 0.79 2.88; Ru 1.34 0.40 4.40; Ru 1.32 -2.21 3.85; Ru 3.51 2.85 1.19; Ru 3.46 1.12 -2.97; Ru 1.30 4.53 -0.41; Ru -0.83 -4.43 1.44; Ru -2.93 2.63 -2.63; Ru 1.32 0.74 -4.49; Ru 3.46 3.02 -1.22; Ru -0.81 3.44 3.67; Ru -0.80 -1.08 4.94; Ru -0.82 -0.75 -5.02; Ru -2.96 -1.88 -3.94; Ru -2.94 0.39 4.39; Ru -2.93 -2.22 3.87; Ru -0.82 3.76 -3.72; Ru -2.95 0.73 -4.48; Ru -5.09 -2.07 0.04; Ru -0.82 -3.38 -4.27; Ru 1.31 -4.52 -3.15; Ru -0.80 -3.72 4.20; Ru -0.80 1.52 5.49; Ru -5.05 -1.84 2.45; Ru 1.32 -4.87 3.10; Ru -0.82 1.86 -5.57; Ru 3.46 3.44 3.67; Ru 1.33 3.02 5.16; Ru 3.46 -1.09 4.94; Ru 3.45 -0.75 -5.02; Ru -2.96 -4.52 -3.16; Ru 3.45 3.77 -3.72; Ru 1.32 3.36 -5.22; Ru -2.94 -4.86 3.10; Ru -2.94 3.03 5.15; Ru 3.46 1.53 5.49; Ru 1.33 -1.49 6.44; Ru 1.32 -1.14 -6.53; Ru -5.09 -4.15 -1.62; Ru 3.45 1.86 -5.57; Ru -5.10 -4.48 1.49; Ru 1.32 -3.78 -5.78; Ru 1.32 -4.12 5.70; Ru 5.55 4.51 -0.38; Ru 1.33 1.13 7.01; Ru -2.94 -1.49 6.44; Ru -2.94 -1.14 -6.53; Ru 1.32 1.46 -7.07; Ru -0.81 -2.65 -6.86; Ru -5.08 -3.38 -4.26; Ru -0.80 -3.00 6.80; Ru -2.95 -3.77 -5.78; Ru -0.80 4.14 6.24; Ru -5.07 -3.72 4.21; Ru -0.80 -0.36 7.54; Ru -2.94 -4.12 5.70; Ru -2.94 1.12 7.00; Ru -0.81 -0.01 -7.65; Ru -0.81 4.49 -6.31; Ru -2.95 1.46 -7.07; Ru 3.46 4.15 6.25; Ru 3.46 -0.36 7.54; Ru 5.57 3.37 -5.21; Ru 3.45 -0.01 -7.64; Ru -0.81 2.25 8.09; Ru 3.45 4.50 -6.32; Ru -0.81 2.59 -8.15; Ru 1.33 3.75 7.76; Ru 1.32 4.10 -7.81; Ru -5.08 -2.64 -6.86; Ru 1.32 -3.05 -8.35; Ru -5.07 -2.99 6.80; Ru 1.32 -3.40 8.29; Ru 3.46 2.25 8.09; Ru 1.32 -0.76 9.04; Ru 3.45 2.59 -8.15; Ru 1.32 -0.38 -9.17; Ru -2.94 -3.06 -8.35; Ru -2.94 -3.40 8.29; Ru -2.94 -0.76 9.04; Ru -2.94 -0.37 -9.17; Ru -0.81 -1.89 -9.42; Ru -0.81 -2.27 9.38; Ru 1.32 1.83 9.57; Ru 1.32 2.22 -9.56; Ru -0.81 -4.50 -8.91; Ru -0.81 -4.87 8.87; Ru -0.81 0.38 10.13; Ru -2.94 1.83 9.57; Ru -2.94 2.22 -9.56; Ru 5.59 3.75 7.75; Ru 5.58 4.10 -7.81; Ru -0.81 0.75 -10.40; Ru 3.45 0.39 10.13; Ru -5.07 -1.89 -9.42; Ru -5.07 -2.27 9.38; Ru 3.45 0.75 -10.40; Ru -0.81 2.99 10.65; Ru 1.32 -2.43 -10.82; Ru 1.32 -2.66 10.79; Ru -5.08 -4.50 -8.91; Ru -0.81 3.39 -10.71; Ru -5.07 -4.87 8.87; Ru 1.32 4.50 10.40; Ru -2.94 -2.43 -10.82; Ru -2.94 -2.66 10.79; Ru 3.45 2.99 10.65; Ru 1.32 4.87 -10.51; Ru 3.45 3.39 -10.71; Ru 1.32 0.00 11.74; Ru -0.81 -1.48 11.94; Ru -2.94 0.00 11.74; Ru 1.32 2.44 -11.95; Ru -0.81 -4.13 11.63; Ru 3.45 -1.48 11.94; Ru -2.94 2.44 -11.95; Ru 5.59 4.50 10.40; Ru 5.58 4.87 -10.51; Ru -5.07 -4.13 11.63"}, "run_times": ["relaxations with the learned potential PET-MAD, which propose the guest's sites, 3 runs (96 to 144 atoms): 72 to 535 s each on 16 vCPUs (AMD EPYC).", "r²SCAN relaxation, 14 runs (96 to 145 atoms): 79 to 2,369 s each on 8 vCPUs (AMD EPYC, AMD EPYC 9755, Intel Xeon).", "r²SCAN single point, with a search for lower electronic states, in the DFT code, 2 runs (96 atoms): 659 to 835 s each on 8 vCPUs (AMD EPYC).", "PBEsol stresses of the perfect crystal, for its lattice, in the DFT code (2 atoms): 13 s on 16 vCPUs (AMD EPYC).", "PBEsol single point, with a search for lower electronic states, in the DFT code, 2 runs (96 atoms): 377 to 493 s each on 8 vCPUs (AMD EPYC).", "RPBE stresses of the perfect crystal, for its lattice, in the DFT code (2 atoms): 13 s on 16 vCPUs (AMD EPYC).", "RPBE single point, with a search for lower electronic states, in the DFT code, 2 runs (96 atoms): 423 to 478 s each on 8 vCPUs (AMD EPYC).", "r²SCAN single point, with a search for lower electronic states, in the DFT code, 7 runs (144 to 145 atoms): 927 to 1,534 s each on 16 vCPUs (AMD EPYC, Intel Xeon).", "PBEsol single point, with a search for lower electronic states, in the DFT code (144 atoms): 476 s on 16 vCPUs (Intel Xeon).", "PBEsol single point, with a search for lower electronic states, in the DFT code, 2 runs (144 atoms): 29 to 35 s each on one H200.", "RPBE single point, with a search for lower electronic states, in the DFT code (144 atoms): 644 s on 16 vCPUs (Intel Xeon).", "RPBE single point, with a search for lower electronic states, in the DFT code, 2 runs (144 atoms): 29 to 85 s each on one H200.", "r²SCAN relaxation (144 atoms): 37 s on one H200.", "r²SCAN relaxation, 4 runs (144 to 145 atoms): 1,727 to 2,732 s each on 16 vCPUs (AMD EPYC, Intel Xeon).", "r²SCAN relaxation (144 atoms): 66 s on one H100.", "r²SCAN single point, with a search for lower electronic states, in the DFT code (144 atoms): 160 s on one H200.", "r²SCAN single point, with a search for lower electronic states, in the DFT code, 2 runs (144 atoms): 218 to 264 s each on one H100.", "PBEsol single point, with a search for lower electronic states, in the DFT code, 2 runs (144 atoms): 41 to 52 s each on one H100.", "RPBE single point, with a search for lower electronic states, in the DFT code, 2 runs (144 atoms): 66 to 75 s each on one H100."]}